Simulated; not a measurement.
{"material": "Ta", "structure_type": "bcc", "space_group": "Im-3m (229)", "method": "Plane-wave PAW DFT in our DFT code, on a perfect, fully ordered crystal. r²SCAN, PBEsol and RPBE each relaxed it at 0 K within its space group, and searched its primitive cell for a lower electronic or magnetic state. Each keeps its own lattice. The main method is r²SCAN, whose lattice and moments any further method takes, with no such search. Spin–orbit coupling is left out unless it's named. The values are thermal means at 295 K over the interpolated bands' Fermi surface, of both spins. ρλ is the resistivity times the mean free path if every state has the same path, and at equal specularity and reflection a lower one usually means that walls and grain boundaries cost less. Its mean is that of the mean conductivity. The ballistic conductance is per area of the named plane. Sheets are counted in the double-zone scheme where the space group sticks bands together. VASP's values are at 0 K, by linear tetrahedra on its own bands. These values have no lab check of their own.", "conventional_cell_by_method": {"r²SCAN": {"a_A": 3.3048}, "PBEsol": {"a_A": 3.281}, "RPBE": {"a_A": 3.3394}}, "primitive_cell_in_r²SCAN": {"vectors_A": [[-1.6524, 1.6524, 1.6524], [1.6524, -1.6524, 1.6524], [1.6524, 1.6524, -1.6524]], "fractional_sites": [["Ta", 0.0, 0.0, 0.0]]}, "by_method": {"r²SCAN": {"rho_lambda_1e-16_ohm_m2": 4.33, "ballistic_conductance_1e15_S_m2": {"(001)": 1.77, "(110)": 1.71, "(111)": 1.72, "mean over all planes": 1.73}, "area_of_both_spins_per_A2": 70.6, "mean_speed_1e5_m_s": 6.94, "states_per_eV_and_atom": 1.22}, "PBEsol": {"rho_lambda_1e-16_ohm_m2": 4.12, "ballistic_conductance_1e15_S_m2": {"(001)": 1.85, "(110)": 1.8, "(111)": 1.81, "mean over all planes": 1.82}, "area_of_both_spins_per_A2": 74.2, "mean_speed_1e5_m_s": 6.97, "states_per_eV_and_atom": 1.27}, "RPBE": {"rho_lambda_1e-16_ohm_m2": 4.39, "ballistic_conductance_1e15_S_m2": {"(001)": 1.74, "(110)": 1.69, "(111)": 1.69, "mean over all planes": 1.71}, "area_of_both_spins_per_A2": 69.7, "mean_speed_1e5_m_s": 6.49, "states_per_eV_and_atom": 1.34}, "r²SCAN with spin–orbit coupling": {"rho_lambda_1e-16_ohm_m2": 4.36, "ballistic_conductance_1e15_S_m2": {"(001)": 1.76, "(110)": 1.7, "(111)": 1.7, "mean over all planes": 1.72}, "area_of_both_spins_per_A2": 70.1, "mean_speed_1e5_m_s": 6.73, "states_per_eV_and_atom": 1.25}, "LAK": {"rho_lambda_1e-16_ohm_m2": 4.54, "ballistic_conductance_1e15_S_m2": {"(001)": 1.69, "(110)": 1.63, "(111)": 1.63, "mean over all planes": 1.65}, "area_of_both_spins_per_A2": 67.3, "mean_speed_1e5_m_s": 6.84, "states_per_eV_and_atom": 1.17}, "TASK": {"rho_lambda_1e-16_ohm_m2": 4.41, "ballistic_conductance_1e15_S_m2": {"(001)": 1.74, "(110)": 1.68, "(111)": 1.68, "mean over all planes": 1.7}, "area_of_both_spins_per_A2": 69.4, "mean_speed_1e5_m_s": 7.26, "states_per_eV_and_atom": 1.14}, "HSE06": {"rho_lambda_1e-16_ohm_m2": 4.47, "ballistic_conductance_1e15_S_m2": {"(001)": 1.72, "(110)": 1.65, "(111)": 1.66, "mean over all planes": 1.68}, "area_of_both_spins_per_A2": 68.5, "mean_speed_1e5_m_s": 7.82, "states_per_eV_and_atom": 1.03}, "r²SCAN in VASP": {"rho_lambda_1e-16_ohm_m2": 4.33, "ballistic_conductance_1e15_S_m2": {"(001)": 1.77, "(110)": 1.71, "(111)": 1.71, "mean over all planes": 1.73}, "area_of_both_spins_per_A2": 70.6, "mean_speed_1e5_m_s": 6.93, "states_per_eV_and_atom": 1.22}}, "mean_rho_lambda": {"range_across_methods_as_percent_of_their_mean": 9.8, "over_copper's_in_the_same_functional": {"r²SCAN": 0.658, "PBEsol": 0.631, "RPBE": 0.634, "r²SCAN with spin–orbit coupling": 0.662, "LAK": 0.69, "TASK": 0.671, "HSE06": 0.678, "r²SCAN in VASP": 0.659}}, "sheets_in_r²SCAN_at_0_K_with_at_least_1_percent_of_the_area": [{"copies": 1, "form": "open", "percent_of_the_area": 48.0, "mean_speed_1e5_m_s": 7.06}, {"copies": 1, "form": "closed, around holes", "percent_of_the_area": 15.0, "mean_speed_1e5_m_s": 5.62}, {"copies": 6, "form": "closed, around holes", "percent_of_the_area": 37.0, "mean_speed_1e5_m_s": 7.3}], "percent_of_the_projected_states_within_0.1_eV_of_the_Fermi_level_in_r²SCAN": {"Ta s": 9, "Ta p": 7, "Ta d": 85}, "run_times": ["r²SCAN relaxation of the crystal, with a search for lower electronic states, in our DFT code (1 atoms): 34 s on 16 vCPUs (AMD EPYC).", "PBEsol relaxation of the crystal, with a search for lower electronic states, in our DFT code (1 atoms): 15 s on 32 vCPUs (AMD EPYC).", "RPBE relaxation of the crystal, with a search for lower electronic states, in our DFT code (1 atoms): 22 s on 32 vCPUs (AMD EPYC).", "r²SCAN Fermi surface, in our DFT code (1 atoms): 6 s on 16 vCPUs (AMD EPYC).", "PBEsol Fermi surface, in our DFT code (1 atoms): 4 s on 16 vCPUs (AMD EPYC).", "RPBE Fermi surface, in our DFT code (1 atoms): 4 s on 16 vCPUs (AMD EPYC).", "r²SCAN with spin–orbit coupling Fermi surface, in our DFT code (1 atoms): 6 s on 16 vCPUs (AMD EPYC).", "LAK Fermi surface, in our DFT code (1 atoms): 4 s on 16 vCPUs (AMD EPYC).", "TASK Fermi surface, in our DFT code (1 atoms): 5 s on 16 vCPUs (AMD EPYC).", "HSE06 Fermi surface, in our DFT code (1 atoms): 6 s on 16 vCPUs (AMD EPYC)."]}